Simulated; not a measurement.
{"material": "I4/mcm BaTe₂(112) on R-3m B(11-20)", "family": "junctions of semiconductors and insulators", "design": {"substrate": "B", "film": "BaTe2", "fit": 1}, "method": "One abrupt interface between two stoichiometric slabs in vacuum, at 0 K, with the film strained to the substrate. Indices are on the axes of each space group's standard setting. Each crystal was relaxed beforehand in r²SCAN+rVV10 in VASP. The learned potential PET-MAD ranked its faces and endings, and with D3 chose the arrangement, and but for magnetic metals and some other magnets set the film's thinning and inner displacements and each slab's far face, which DFT holds as they are. r²SCAN+rVV10 in our DFT code (PAW, 480 eV, dipole correction) relaxed up to 6 Å on each side of the interface, and the same atoms of each slab alone, for up to three pairs of endings. The values are those of the pair with the highest work of separation less the cost of its two cuts, which is the potential's less what the bare slabs gain in DFT. Band edges are those of the unstrained bulk crystals in HSE06, plus any spin–orbit shift from r²SCAN in VASP, lined up by the atoms' potentials in each slab's middle, and followed to the interface along any field there.", "check_against_measurements": {"summary": "The valence offsets were compared with published measurements on 103 pairs, whatever face was measured, and the conduction offsets on 40, many of them derived from measured gaps. They were 0.91 and 0.93 eV off (root mean square). Half of the valence offsets were within 0.38 eV, but 19 missed by over 1 eV, and the worst by 3.9 eV. Sorted afterwards, those with a face that is said to be made neutral by a partly filled plane, or with a warning of a field, did no better than predicting no change, and those with a gap of over 6 eV were about 1.2 eV off. The work and the dipole are unchecked. About a fifth of the library was added after this comparison: most of its magnets, ordered alloys and semimetals, every crystal of over 24 atoms, and those with Pr, Nd or a noble gas.", "properties": {"valence offset": {"bar": "missed, with a mean error in a change of 0.92 eV, against a bar of 0.35 and 1.76 for predicting no change", "least_change_taken_as_resolved": "0.95 eV"}, "conduction offset": {"bar": "missed, with a mean error in a change of 0.70 eV, against a bar of 0.35 and 1.42 for predicting no change", "least_change_taken_as_resolved": "0.95 eV"}}}, "known_limit": "Our DFT code often warns that a k-mesh, which is shifted off Γ, lacks the crystal's symmetry. For 107 bulk crystals with that warning, the HSE06 gaps were within 0.1 eV of VASP's. Its effect on the slabs is untested.", "warnings": ["Nothing tests how far the two crystals would react in time, or whether this interface could be grown. Other faces, endings or oxygen contents can give very different values."], "caution": "Some of these results are doubtful; see the notes after them.", "substrate": {"formula": "B", "space_group": "R-3m", "lattice_lengths_A": [4.896, 4.896, 12.508], "face": "(11-20)", "cells_in_the_ending": 1, "outer_planes_before_relaxing": "B₂, B₂ at 0.6 Å, B₄ at 1.4 Å, B₄ at 2.4 Å (the cut goes through a plane of B₄, and leaves it partly filled, with B₂)", "hse06_gap_eV": 2.05, "r2scan_rvv10_gap_without_spin_orbit_coupling_eV": 1.59, "spin_orbit_coupling_included": false, "bare_ionisation_energy_eV": 4.12, "bare_electron_affinity_eV": 2.07}, "film": {"formula": "BaTe2", "space_group": "I4/mcm", "lattice_lengths_A": [7.206, 7.206, 8.941], "face": "(112)", "cells_in_the_ending": 1, "outer_planes_before_relaxing": "Te, Ba₂Te₂ at 0.9 Å, Te at 1.8 Å", "on_the_relaxed_bare_face": "each element's outermost atom lies at a depth of 0.0 Å for Te and 0.9 Å for Ba", "note": "The lattice lengths are the unstrained crystal's, and the bare levels the strained film's.", "hse06_gap_eV": 1.08, "r2scan_rvv10_gap_without_spin_orbit_coupling_eV": 0.75, "spin_orbit_coupling_included": true, "bare_ionisation_energy_eV": 4.02, "bare_electron_affinity_eV": 2.94}, "fit": "1 cell of BaTe₂(112) on 2 of B(11-20), with [11-1] along [2-201], in 70.7 Å² and 210 atoms; the film is strained by +4.3% and −1.9% in the plane and −0.7% along its normal", "values": {"valence_offset_eV": -0.56, "conduction_offset_eV": -1.54, "work_of_separation_J_per_m2": 1.5, "shortest_distance_across_A": 2.22, "interface_dipole_eV": -0.66, "alignment": "staggered (type II), with the lower conduction edge in BaTe₂ and the higher valence edge in B"}, "standard_errors": {}, "definitions": {"valence_offset_eV": "The film's valence edge less the substrate's.", "conduction_offset_eV": "The film's conduction edge less the substrate's.", "work_of_separation_J_per_m2": "The energy to part the interface into two relaxed slabs, with the film still strained.", "shortest_distance_across_A": "The shortest distance between an atom of the substrate and one of the film.", "interface_dipole_eV": "How far joining raises the film's levels against the substrate's, from where a common vacuum level puts them."}, "search": ["the learned potential PET-MAD, with D3's dispersion, relaxed 32 placings, and has a work of separation of 1.68 J/m² for this one", "B ends, before relaxing and in one cell of its face, in B₂, B₂ at 0.6 Å, B₄ at 1.4 Å, B₄ at 2.4 Å (the cut goes through a plane of B₄, and leaves it partly filled, with B₂)", "BaTe₂ ends, before relaxing and in one cell of its face, in Te, Ba₂Te₂ at 0.9 Å, Te at 1.8 Å"], "other_endings": [], "bonding": "shortest distance across 2.22 Å (Te–B, the film's atom first); contacts within 1.17 times their covalent radii and 0.7 Å of both atoms' shortest: Te–B 8.5 per nm² at 2.22–2.40 Å, Ba–B 5.7 per nm² at 2.79–3.39 Å", "structure": {"cell_A": [[0.279, 7.019, 0.0], [-10.075, 0.0, 0.0], [0.0, 0.0, 53.76]], "symbols": "B B B B B B B B B B B B B B B B B B B B B B B B B B B B B B B B B B B B B B B B B B B B B B B B B B B B B B B B B B B B B B B B B B B B B B B B B B B B B B B B B B B B B B B B B B B B B B B B B B B B B B B B B B B B B B B B B B B B B B B B B B B B B B B B B B B B B B B B B B B B B B B B B B B B B B B B B B B B B B B B B B B B B B B B Te Ba Ba Te Te Te Te Ba Ba Te Te Te Te Ba Ba Te Te Te Te Ba Ba Te Te Te Te Ba Ba Te Te Te Te Ba Ba Te Te Te Te Ba Ba Te Te Te", "substrate_atoms": 168, "positions_from_the_learned_potential_A": [[-4.2, 3.04, 7.0], [-0.55, 3.97, 6.99], [-0.55, 2.41, 7.52], [-4.21, 4.59, 7.52], [-3.18, 3.44, 8.31], [-1.57, 3.57, 8.31], [-0.63, 5.17, 8.34], [-4.12, 1.84, 8.35], [-4.07, 4.7, 9.19], [-0.68, 2.31, 9.19], [-1.49, 6.45, 9.19], [-3.27, 0.56, 9.19], [-0.59, 4.02, 9.73], [-4.16, 2.99, 9.74], [-3.07, 5.89, 9.8], [-1.68, 1.13, 9.8], [-0.56, 6.93, 10.69], [-4.2, 0.08, 10.69], [-3.18, 1.53, 10.69], [-1.58, 5.48, 10.69], [-1.67, 1.17, 11.56], [-3.09, 5.85, 11.56], [-4.18, 2.99, 11.69], [-0.58, 4.03, 11.69], [-3.24, 0.52, 12.13], [-1.52, 6.5, 12.13], [-0.7, 2.33, 12.26], [-4.06, 4.69, 12.26], [-3.21, 3.44, 13.13], [-1.55, 3.58, 13.13], [-0.54, 5.06, 13.13], [-4.21, 1.96, 13.13], [-4.06, 4.69, 14.0], [-0.7, 2.33, 14.0], [-1.52, 6.5, 14.14], [-3.24, 0.52, 14.14], [-0.58, 4.03, 14.57], [-4.18, 2.99, 14.57], [-3.08, 5.84, 14.71], [-1.68, 1.18, 14.71], [-0.55, 6.95, 15.58], [-4.21, 0.07, 15.58], [-3.2, 1.55, 15.58], [-1.56, 5.47, 15.58], [-1.68, 1.18, 16.45], [-3.08, 5.84, 16.45], [-4.18, 2.99, 16.58], [-0.58, 4.03, 16.58], [-3.24, 0.52, 17.02], [-1.52, 6.5, 17.02], [-0.7, 2.33, 17.16], [-4.06, 4.69, 17.16], [-3.21, 3.44, 18.03], [-1.55, 3.58, 18.03], [-0.54, 5.06, 18.03], [-4.21, 1.96, 18.03], [-4.06, 4.69, 18.9], [-0.7, 2.33, 18.9], [-1.52, 6.5, 19.03], [-3.24, 0.52, 19.03], [-0.59, 4.01, 19.46], [-4.17, 3.01, 19.46], [-3.1, 5.85, 19.59], [-1.66, 1.17, 19.58], [-0.56, 6.93, 20.45], [-4.2, 0.09, 20.44], [-3.16, 1.53, 20.44], [-1.59, 5.49, 20.44], [-1.67, 1.14, 21.34], [-3.09, 5.88, 21.34], [-4.2, 3.03, 21.34], [-0.56, 4.0, 21.34], [-3.27, 0.56, 21.92], [-1.5, 6.47, 21.93], [-0.69, 2.32, 22.01], [-4.07, 4.71, 22.02], [-3.19, 3.43, 22.71], [-1.57, 3.6, 22.71], [-0.6, 5.17, 22.68], [-4.16, 1.84, 22.67], [-3.99, 4.56, 23.78], [-0.78, 2.44, 23.76], [-0.77, 4.18, 24.12], [-4.0, 2.82, 24.11], [-9.24, 3.04, 7.0], [-5.59, 3.97, 6.99], [-5.59, 2.41, 7.52], [-9.24, 4.59, 7.52], [-8.22, 3.44, 8.31], [-6.61, 3.57, 8.31], [-5.67, 5.17, 8.34], [-9.16, 1.84, 8.35], [-9.11, 4.7, 9.19], [-5.72, 2.31, 9.19], [-6.52, 6.45, 9.19], [-8.31, 0.56, 9.19], [-5.63, 4.02, 9.73], [-9.2, 2.99, 9.74], [-8.11, 5.89, 9.8], [-6.72, 1.13, 9.8], [-5.6, 6.93, 10.69], [-9.23, 0.08, 10.69], [-8.21, 1.53, 10.69], [-6.62, 5.48, 10.69], [-6.7, 1.17, 11.56], [-8.13, 5.85, 11.56], [-9.22, 2.99, 11.69], [-5.62, 4.03, 11.69], [-8.28, 0.52, 12.13], [-6.56, 6.5, 12.13], [-5.74, 2.33, 12.26], [-9.09, 4.69, 12.26], [-8.25, 3.44, 13.13], [-6.59, 3.58, 13.13], [-5.58, 5.06, 13.13], [-9.25, 1.96, 13.13], [-9.09, 4.69, 14.0], [-5.74, 2.33, 14.0], [-6.56, 6.5, 14.14], [-8.28, 0.52, 14.14], [-5.62, 4.03, 14.57], [-9.22, 2.99, 14.57], [-8.12, 5.84, 14.71], [-6.71, 1.18, 14.71], [-5.59, 6.95, 15.58], [-9.25, 0.07, 15.58], [-8.24, 1.55, 15.58], [-6.59, 5.47, 15.58], [-6.71, 1.18, 16.45], [-8.12, 5.84, 16.45], [-9.22, 2.99, 16.58], [-5.62, 4.03, 16.58], [-8.28, 0.52, 17.02], [-6.56, 6.5, 17.02], [-5.74, 2.33, 17.16], [-9.09, 4.69, 17.16], [-8.25, 3.44, 18.03], [-6.59, 3.58, 18.03], [-5.58, 5.06, 18.03], [-9.25, 1.96, 18.03], [-9.09, 4.69, 18.9], [-5.74, 2.33, 18.9], [-6.56, 6.5, 19.03], [-8.28, 0.52, 19.03], [-5.64, 4.03, 19.45], [-9.2, 2.99, 19.46], [-8.12, 5.85, 19.61], [-6.71, 1.17, 19.61], [-5.6, 6.94, 20.48], [-9.24, 0.08, 20.48], [-8.23, 1.55, 20.49], [-6.61, 5.47, 20.49], [-6.73, 1.14, 21.36], [-8.1, 5.87, 21.37], [-9.19, 2.97, 21.47], [-5.65, 4.05, 21.47], [-8.32, 0.57, 22.0], [-6.51, 6.45, 22.0], [-5.74, 2.34, 21.96], [-9.09, 4.68, 21.98], [-8.27, 3.48, 22.99], [-6.57, 3.53, 22.96], [-5.6, 5.13, 22.89], [-9.25, 1.88, 22.89], [-9.3, 4.69, 23.64], [-5.54, 2.31, 23.62], [-5.49, 3.88, 24.32], [-9.37, 3.14, 24.35], [-2.17, 0.65, 46.77], [-9.68, 2.84, 45.78], [-4.57, 2.97, 45.8], [-8.35, 6.41, 45.95], [-5.55, 6.53, 45.97], [-1.95, 5.47, 45.07], [-7.16, 3.65, 43.5], [-4.52, 6.09, 42.59], [-9.54, 6.11, 42.59], [-3.53, 2.59, 42.56], [-0.76, 2.6, 42.54], [-7.22, 1.53, 41.68], [-1.98, 6.72, 40.13], [-9.72, 2.12, 39.22], [-4.68, 2.16, 39.25], [-8.46, 5.61, 39.25], [-5.67, 5.7, 39.22], [-2.07, 4.58, 38.34], [-7.17, 2.75, 36.8], [-4.56, 5.17, 35.89], [-9.59, 5.22, 35.91], [-3.58, 1.65, 35.91], [-0.79, 1.73, 35.88], [-7.26, 0.62, 35.0], [-2.01, 5.8, 33.46], [-9.76, 1.2, 32.55], [-4.71, 1.25, 32.57], [-8.49, 4.7, 32.58], [-5.71, 4.78, 32.54], [-2.1, 3.67, 31.66], [-7.21, 1.84, 30.12], [-4.54, 4.32, 29.34], [-9.65, 4.4, 29.42], [-3.65, 0.75, 29.03], [-0.84, 0.76, 28.95], [-6.99, 6.64, 28.36], [-2.33, 5.14, 25.47], [-9.4, 6.87, 25.39], [-5.35, 0.14, 25.46], [-8.81, 2.85, 26.49], [-6.19, 3.96, 26.41], [-2.38, 1.82, 25.39]], "relaxed_positions_A": [[-4.2, 3.04, 7.0], [-0.55, 3.97, 6.99], [-0.55, 2.41, 7.52], [-4.21, 4.59, 7.52], [-3.18, 3.44, 8.31], [-1.57, 3.57, 8.31], [-0.63, 5.17, 8.34], [-4.12, 1.84, 8.35], [-4.07, 4.7, 9.19], [-0.68, 2.31, 9.19], [-1.49, 6.45, 9.19], [-3.27, 0.56, 9.19], [-0.59, 4.02, 9.73], [-4.16, 2.99, 9.74], [-3.07, 5.89, 9.8], [-1.68, 1.13, 9.8], [-0.56, 6.93, 10.69], [-4.2, 0.08, 10.69], [-3.18, 1.53, 10.69], [-1.58, 5.48, 10.69], [-1.67, 1.17, 11.56], [-3.09, 5.85, 11.56], [-4.18, 2.99, 11.69], [-0.58, 4.03, 11.69], [-3.24, 0.52, 12.13], [-1.52, 6.5, 12.13], [-0.7, 2.33, 12.26], [-4.06, 4.69, 12.26], [-3.21, 3.44, 13.13], [-1.55, 3.58, 13.13], [-0.54, 5.06, 13.13], [-4.21, 1.96, 13.13], [-4.06, 4.69, 14.0], [-0.7, 2.33, 14.0], [-1.52, 6.5, 14.14], [-3.24, 0.52, 14.14], [-0.58, 4.03, 14.57], [-4.18, 2.99, 14.57], [-3.08, 5.84, 14.71], [-1.68, 1.18, 14.71], [-0.55, 6.95, 15.58], [-4.21, 0.07, 15.58], [-3.2, 1.55, 15.58], [-1.56, 5.47, 15.58], [-1.68, 1.18, 16.45], [-3.08, 5.84, 16.45], [-4.18, 2.99, 16.58], [-0.58, 4.03, 16.58], [-3.24, 0.52, 17.02], [-1.52, 6.5, 17.02], [-0.7, 2.33, 17.16], [-4.06, 4.69, 17.16], [-3.21, 3.44, 18.03], [-1.55, 3.58, 18.03], [-0.54, 5.06, 18.03], [-4.21, 1.96, 18.03], [-4.06, 4.69, 18.9], [-0.7, 2.33, 18.9], [-1.52, 6.5, 19.03], [-3.24, 0.52, 19.03], [-0.58, 4.02, 19.47], [-4.18, 3.0, 19.47], [-3.09, 5.84, 19.6], [-1.66, 1.17, 19.6], [-0.56, 6.94, 20.47], [-4.2, 0.08, 20.47], [-3.18, 1.53, 20.46], [-1.58, 5.49, 20.45], [-1.68, 1.14, 21.37], [-3.07, 5.87, 21.36], [-4.21, 3.02, 21.38], [-0.54, 3.98, 21.38], [-3.27, 0.56, 21.95], [-1.49, 6.45, 21.94], [-0.69, 2.3, 22.08], [-4.07, 4.71, 22.06], [-3.2, 3.43, 22.76], [-1.56, 3.59, 22.77], [-0.6, 5.15, 22.72], [-4.15, 1.85, 22.75], [-3.97, 4.62, 23.8], [-0.78, 2.45, 23.84], [-0.79, 4.19, 24.22], [-3.96, 2.86, 24.23], [-9.24, 3.04, 7.0], [-5.59, 3.97, 6.99], [-5.59, 2.41, 7.52], [-9.24, 4.59, 7.52], [-8.22, 3.44, 8.31], [-6.61, 3.57, 8.31], [-5.67, 5.17, 8.34], [-9.16, 1.84, 8.35], [-9.11, 4.7, 9.19], [-5.72, 2.31, 9.19], [-6.52, 6.45, 9.19], [-8.31, 0.56, 9.19], [-5.63, 4.02, 9.73], [-9.2, 2.99, 9.74], [-8.11, 5.89, 9.8], [-6.72, 1.13, 9.8], [-5.6, 6.93, 10.69], [-9.23, 0.08, 10.69], [-8.21, 1.53, 10.69], [-6.62, 5.48, 10.69], [-6.7, 1.17, 11.56], [-8.13, 5.85, 11.56], [-9.22, 2.99, 11.69], [-5.62, 4.03, 11.69], [-8.28, 0.52, 12.13], [-6.56, 6.5, 12.13], [-5.74, 2.33, 12.26], [-9.09, 4.69, 12.26], [-8.25, 3.44, 13.13], [-6.59, 3.58, 13.13], [-5.58, 5.06, 13.13], [-9.25, 1.96, 13.13], [-9.09, 4.69, 14.0], [-5.74, 2.33, 14.0], [-6.56, 6.5, 14.14], [-8.28, 0.52, 14.14], [-5.62, 4.03, 14.57], [-9.22, 2.99, 14.57], [-8.12, 5.84, 14.71], [-6.71, 1.18, 14.71], [-5.59, 6.95, 15.58], [-9.25, 0.07, 15.58], [-8.24, 1.55, 15.58], [-6.59, 5.47, 15.58], [-6.71, 1.18, 16.45], [-8.12, 5.84, 16.45], [-9.22, 2.99, 16.58], [-5.62, 4.03, 16.58], [-8.28, 0.52, 17.02], [-6.56, 6.5, 17.02], [-5.74, 2.33, 17.16], [-9.09, 4.69, 17.16], [-8.25, 3.44, 18.03], [-6.59, 3.58, 18.03], [-5.58, 5.06, 18.03], [-9.25, 1.96, 18.03], [-9.09, 4.69, 18.9], [-5.74, 2.33, 18.9], [-6.56, 6.5, 19.03], [-8.28, 0.52, 19.03], [-5.62, 4.03, 19.46], [-9.21, 2.98, 19.46], [-8.12, 5.84, 19.62], [-6.71, 1.18, 19.63], [-5.59, 6.95, 20.5], [-9.24, 0.06, 20.5], [-8.24, 1.54, 20.51], [-6.59, 5.48, 20.49], [-6.73, 1.16, 21.39], [-8.1, 5.85, 21.38], [-9.19, 2.93, 21.51], [-5.63, 4.06, 21.48], [-8.31, 0.55, 22.01], [-6.51, 6.46, 22.01], [-5.75, 2.35, 22.03], [-9.07, 4.66, 22.01], [-8.27, 3.44, 23.04], [-6.56, 3.59, 23.03], [-5.58, 5.17, 22.91], [-9.25, 1.87, 22.96], [-9.34, 4.61, 23.65], [-5.49, 2.44, 23.67], [-5.48, 4.02, 24.4], [-9.35, 3.09, 24.44], [-2.42, 0.69, 47.02], [-9.94, 2.88, 46.03], [-4.82, 3.01, 46.05], [-8.6, 6.45, 46.2], [-5.8, 6.57, 46.22], [-2.21, 5.51, 45.32], [-7.41, 3.69, 43.75], [-4.77, 6.13, 42.84], [-9.8, 6.15, 42.84], [-3.79, 2.63, 42.81], [-1.01, 2.64, 42.79], [-7.48, 1.57, 41.93], [-2.23, 6.76, 40.38], [-9.97, 2.16, 39.47], [-4.93, 2.2, 39.5], [-8.71, 5.65, 39.5], [-5.93, 5.74, 39.47], [-2.32, 4.62, 38.59], [-7.43, 2.79, 37.05], [-4.81, 5.21, 36.13], [-9.85, 5.26, 36.16], [-3.83, 1.69, 36.16], [-1.05, 1.77, 36.13], [-7.51, 0.66, 35.25], [-2.27, 5.84, 33.71], [-10.01, 1.24, 32.8], [-4.97, 1.29, 32.82], [-8.75, 4.74, 32.83], [-5.96, 4.82, 32.79], [-2.36, 3.71, 31.91], [-7.46, 1.88, 30.37], [-4.72, 4.62, 29.5], [-9.99, 4.15, 29.46], [-3.85, 1.02, 29.55], [-1.09, 0.54, 29.33], [-7.49, 6.59, 28.84], [-2.35, 5.36, 25.37], [-9.35, 6.82, 25.36], [-5.66, 1.34, 26.62], [-8.83, 2.7, 26.56], [-6.07, 4.98, 26.32], [-2.4, 1.87, 25.52]], "largest_force_eV_per_A": 0.042}, "notes_on_the_results": {"warnings": ["Alone, the slab of B has states deep in its gap, as a face that isn't fully reconstructed does. Its bare levels, the dipole and the work may therefore be far from a real surface's, and so may the line-up where the crystals hardly bond.", "The joined cell has rearranged, moving an atom of Te in BaTe₂ by 1.7 Å, and another search could end elsewhere."]}, "run_times": ["structure search with the learned potential PET-MAD and D3 (210 atoms): 826 s on 16 vCPUs (AMD EPYC).", "r²SCAN+rVV10 potentials and edges of a bulk crystal in our DFT code, 2 runs (6 to 12 atoms): 4 to 13 s each on 16 vCPUs (AMD EPYC, Intel Xeon).", "HSE06 band edges of a bulk crystal in our DFT code, 2 runs (6 to 12 atoms): 7 to 25 s each on 16 vCPUs (AMD EPYC, Intel Xeon).", "r²SCAN+rVV10 relaxation of a slab in our DFT code, 4 runs (42 to 210 atoms): 44 to 898 s each on 16 vCPUs (AMD EPYC).", "r²SCAN+rVV10 single point of a slab in our DFT code, 3 runs (42 to 210 atoms): 42 to 198 s each on 16 vCPUs (AMD EPYC, Intel Xeon)."]}